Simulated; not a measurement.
{"material": "I-42m NiSi₃P₄(102) on Fm-3m HfO₂(110)", "family": "junctions of semiconductors and insulators", "design": {"substrate": "HfO2 Fm-3m", "film": "NiSi3P4", "fit": 1}, "method": "One abrupt interface between two stoichiometric slabs in vacuum, at 0 K, with the film strained to the substrate. Indices are on the axes of each space group's standard setting. Each crystal was relaxed beforehand in r²SCAN+rVV10 in VASP. The learned potential PET-MAD ranked its faces and endings, and with D3 chose the arrangement, and but for magnetic metals and some other magnets set the film's thinning and inner displacements and each slab's far face, which DFT holds as they are. r²SCAN+rVV10 in our DFT code (PAW, 480 eV, dipole correction) relaxed up to 6 Å on each side of the interface, and the same atoms of each slab alone, for up to three pairs of endings. The values are those of the pair with the highest work of separation less the cost of its two cuts, which is the potential's less what the bare slabs gain in DFT. Band edges are those of the unstrained bulk crystals in HSE06, plus any spin–orbit shift from r²SCAN in VASP, lined up by the atoms' potentials in each slab's middle, and followed to the interface along any field there.", "check_against_measurements": {"summary": "The valence offsets were compared with published measurements on 103 pairs, whatever face was measured, and the conduction offsets on 40, many of them derived from measured gaps. They were 0.91 and 0.93 eV off (root mean square). Half of the valence offsets were within 0.38 eV, but 19 missed by over 1 eV, and the worst by 3.9 eV. Sorted afterwards, those with a face that is said to be made neutral by a partly filled plane, or with a warning of a field, did no better than predicting no change, and those with a gap of over 6 eV were about 1.2 eV off. The work and the dipole are unchecked. About a fifth of the library was added after this comparison: most of its magnets, ordered alloys and semimetals, every crystal of over 24 atoms, and those with Pr, Nd or a noble gas.", "properties": {"valence offset": {"bar": "missed, with a mean error in a change of 0.92 eV, against a bar of 0.35 and 1.76 for predicting no change", "least_change_taken_as_resolved": "0.95 eV"}, "conduction offset": {"bar": "missed, with a mean error in a change of 0.70 eV, against a bar of 0.35 and 1.42 for predicting no change", "least_change_taken_as_resolved": "0.95 eV"}}}, "known_limit": "Our DFT code often warns that a k-mesh, which is shifted off Γ, lacks the crystal's symmetry. For 107 bulk crystals with that warning, the HSE06 gaps were within 0.1 eV of VASP's. Its effect on the slabs is untested.", "warnings": ["Nothing tests how far the two crystals would react in time, or whether this interface could be grown. Other faces, endings or oxygen contents can give very different values."], "caution": "Some of these results are doubtful; see the notes after them.", "substrate": {"formula": "HfO2", "space_group": "Fm-3m", "lattice_lengths_A": [5.038, 5.038, 5.038], "face": "(110)", "cells_in_the_ending": 1, "outer_planes_before_relaxing": "HfO₂, HfO₂ at 1.8 Å", "on_the_relaxed_bare_face": "each element's outermost atom lies at a depth of 0.0 Å for O and 0.3 Å for Hf", "hse06_gap_eV": 5.43, "r2scan_rvv10_gap_without_spin_orbit_coupling_eV": 4.29, "spin_orbit_coupling_included": true, "bare_ionisation_energy_eV": 6.61, "bare_electron_affinity_eV": 1.18}, "film": {"formula": "NiSi3P4", "space_group": "I-42m", "lattice_lengths_A": [5.155, 5.155, 10.338], "face": "(102)", "cells_in_the_ending": 1, "outer_planes_before_relaxing": "NiSi₃P₄, NiSi₃P₄ at 1.9 Å", "on_the_relaxed_bare_face": "each element's outermost atom lies at a depth of 0.0 Å for P, 1.3 Å for Si and 1.3 Å for Ni", "note": "The lattice lengths are the unstrained crystal's, and the bare levels the strained film's.", "hse06_gap_eV": 0.91, "r2scan_rvv10_gap_without_spin_orbit_coupling_eV": 0.42, "spin_orbit_coupling_included": false, "bare_ionisation_energy_eV": 5.45, "bare_electron_affinity_eV": 4.53}, "fit": "1 cell of NiSi₃P₄(102) on 4 of HfO₂(110), with [010] along [001], in 71.8 Å² and 236 atoms; the film is strained by −2.3% and −2.4% in the plane and +2.0% along its normal", "values": {"valence_offset_eV": 4.17, "conduction_offset_eV": -0.35, "work_of_separation_J_per_m2": 1.8, "shortest_distance_across_A": 1.66, "interface_dipole_eV": 3.0, "alignment": "straddling (type I), with the lower conduction edge in NiSi₃P₄ and the higher valence edge in NiSi₃P₄"}, "standard_errors": {}, "definitions": {"valence_offset_eV": "The film's valence edge less the substrate's.", "conduction_offset_eV": "The film's conduction edge less the substrate's.", "work_of_separation_J_per_m2": "The energy to part the interface into two relaxed slabs, with the film still strained.", "shortest_distance_across_A": "The shortest distance between an atom of the substrate and one of the film.", "interface_dipole_eV": "How far joining raises the film's levels against the substrate's, from where a common vacuum level puts them."}, "search": ["the learned potential PET-MAD, with D3's dispersion, relaxed 32 placings, and has a work of separation of 2.13 J/m² for this one", "HfO₂ ends, before relaxing and in one cell of its face, in HfO₂, HfO₂ at 1.8 Å", "NiSi₃P₄ ends, before relaxing and in one cell of its face, in NiSi₃P₄, NiSi₃P₄ at 1.9 Å"], "other_endings": [], "bonding": "shortest distance across 1.66 Å (Si–O, the film's atom first); contacts within 1.17 times their covalent radii and 0.7 Å of both atoms' shortest: Si–O 4.2 per nm² at 1.66–1.67 Å, Ni–O 1.4 per nm² at 1.98 Å, P–Hf 5.6 per nm² at 2.69–2.76 Å", "structure": {"cell_A": [[0.0, 5.038, 0.0], [-14.249, 0.0, 0.0], [0.0, 0.0, 57.6]], "symbols": "Hf O O Hf O O Hf O O Hf O O Hf O O Hf O O Hf O O Hf O O Hf O O Hf O O Hf O O Hf O O Hf O O Hf O O Hf O O Hf O O Hf O O Hf O O Hf O O Hf O O Hf O O Hf O O Hf O O Hf O O Hf O O Hf O O Hf O O Hf O O Hf O O Hf O O Hf O O Hf O O Hf O O Hf O O Hf O O Hf O O Hf O O Hf O O Hf O O Hf O O Hf O O Hf O O Hf O O Hf O O P P Ni Si Si Si P P P P Ni Si Si Si P P P P Ni Si Si Si P P P P Ni Si Si Si P P P P Ni Si Si Si P P P P Ni Si Si Si P P P P Ni Si Si Si P P P P Ni Si Si Si P P P P Ni Si Si Si P P P P Ni Si Si Si P P P P Ni Si Si Si P P P P Ni Si Si Si P P P P Ni Si Si Si P P", "substrate_atoms": 132, "positions_from_the_learned_potential_A": [[-7.12, 5.03, 7.46], [-8.91, 1.21, 7.21], [-8.91, 3.82, 7.21], [-8.9, 2.52, 8.86], [-7.12, 3.76, 9.03], [-10.69, 1.26, 9.03], [-10.69, 0.0, 10.88], [-8.91, 1.26, 10.81], [-8.91, 3.78, 10.81], [-8.91, 2.52, 12.6], [-10.69, 3.78, 12.6], [-7.12, 1.26, 12.6], [-10.69, 0.0, 14.38], [-8.91, 1.26, 14.38], [-8.91, 3.78, 14.38], [-8.91, 2.52, 16.16], [-10.69, 3.78, 16.16], [-10.69, 1.26, 16.16], [-10.69, 0.0, 17.94], [-8.91, 1.26, 17.94], [-8.91, 3.78, 17.94], [-8.91, 2.52, 19.72], [-10.69, 3.78, 19.72], [-10.69, 1.26, 19.72], [-10.68, 5.01, 21.39], [-8.98, 1.23, 21.64], [-8.9, 3.75, 21.5], [-8.92, 2.69, 23.28], [-10.72, 4.04, 23.23], [-10.71, 1.59, 23.87], [-10.69, 4.99, 25.13], [-8.97, 1.08, 26.08], [-8.93, 3.9, 24.94], [-3.56, 5.03, 7.46], [-5.34, 1.21, 7.21], [-5.34, 3.82, 7.21], [-5.34, 2.52, 8.86], [-3.56, 3.76, 9.03], [-7.12, 1.26, 9.03], [-7.13, 0.0, 10.88], [-5.34, 1.26, 10.81], [-5.34, 3.78, 10.81], [-5.34, 2.52, 12.6], [-7.12, 3.78, 12.6], [-3.56, 1.26, 12.6], [-7.12, 0.0, 14.38], [-5.34, 1.26, 14.38], [-5.34, 3.78, 14.38], [-5.34, 2.52, 16.16], [-7.12, 3.78, 16.16], [-7.12, 1.26, 16.16], [-7.12, 0.0, 17.94], [-5.34, 1.26, 17.94], [-5.34, 3.78, 17.94], [-5.34, 2.52, 19.72], [-7.12, 3.78, 19.72], [-7.12, 1.26, 19.72], [-7.08, 4.98, 21.44], [-5.37, 1.22, 21.74], [-5.34, 3.76, 21.45], [-5.35, 2.49, 23.54], [-7.08, 3.89, 23.26], [-7.33, 1.43, 23.7], [-7.1, 4.98, 25.13], [-5.31, 1.29, 25.27], [-5.37, 3.9, 25.02], [-14.25, 5.03, 7.46], [-1.78, 1.21, 7.21], [-1.78, 3.82, 7.21], [-1.78, 2.52, 8.86], [-14.25, 3.76, 9.03], [-3.56, 1.26, 9.03], [-3.56, 0.0, 10.88], [-1.78, 1.26, 10.81], [-1.78, 3.78, 10.81], [-1.78, 2.52, 12.6], [-3.56, 3.78, 12.6], [-0.0, 1.26, 12.6], [-3.56, 0.0, 14.38], [-1.78, 1.26, 14.38], [-1.78, 3.78, 14.38], [-1.78, 2.52, 16.16], [-3.56, 3.78, 16.16], [-3.56, 1.26, 16.16], [-3.56, 0.0, 17.94], [-1.78, 1.26, 17.94], [-1.78, 3.78, 17.94], [-1.78, 2.52, 19.72], [-3.56, 3.78, 19.72], [-3.56, 1.26, 19.72], [-3.61, 4.99, 21.47], [-1.69, 1.23, 21.62], [-1.8, 3.75, 21.51], [-1.77, 2.66, 23.27], [-3.63, 3.84, 23.27], [-3.37, 1.35, 23.59], [-3.6, 4.97, 25.12], [-1.82, 1.04, 26.07], [-1.77, 3.88, 24.92], [-10.69, 5.03, 7.46], [-12.47, 1.21, 7.21], [-12.47, 3.82, 7.21], [-12.47, 2.52, 8.86], [-10.69, 3.76, 9.03], [-14.25, 1.26, 9.03], [-0.0, 0.0, 10.88], [-12.47, 1.26, 10.81], [-12.47, 3.78, 10.81], [-12.47, 2.52, 12.6], [0.0, 3.78, 12.6], [-10.69, 1.26, 12.6], [0.0, 0.0, 14.38], [-12.47, 1.26, 14.38], [-12.47, 3.78, 14.38], [-12.47, 2.52, 16.16], [0.0, 3.78, 16.16], [0.0, 1.26, 16.16], [0.0, 0.0, 17.94], [-12.47, 1.26, 17.94], [-12.47, 3.78, 17.94], [-12.47, 2.52, 19.72], [0.0, 3.78, 19.72], [0.0, 1.26, 19.72], [-0.01, 5.01, 21.39], [-12.47, 1.18, 21.7], [-12.46, 3.69, 21.47], [-12.47, 2.7, 23.3], [-14.21, 4.02, 23.23], [-14.23, 1.57, 23.89], [-0.02, 4.93, 25.15], [-12.41, 1.03, 26.12], [-12.46, 3.88, 24.99], [-7.09, 3.46, 49.73], [-0.04, 3.41, 49.84], [-12.42, 2.61, 49.13], [-5.13, 2.62, 49.06], [-8.84, 1.95, 49.66], [-1.95, 2.63, 49.07], [-10.55, 3.39, 49.85], [-3.55, 3.23, 50.39], [-12.42, 0.89, 47.9], [-5.18, 0.71, 47.85], [-3.56, 4.16, 48.08], [-10.66, 4.49, 47.95], [-14.18, 4.51, 47.96], [-7.14, 4.61, 47.84], [-1.9, 0.67, 47.86], [-8.92, 0.89, 47.64], [-3.52, 3.3, 46.03], [-10.62, 3.3, 46.0], [-8.88, 2.06, 45.88], [-1.76, 1.94, 46.0], [-5.3, 1.95, 45.97], [-12.46, 2.04, 45.97], [-7.13, 3.26, 45.98], [-0.02, 3.36, 45.93], [-8.89, 0.82, 44.19], [-1.68, 0.72, 44.13], [-14.22, 4.49, 44.12], [-7.12, 4.52, 44.11], [-10.67, 4.5, 44.12], [-3.54, 4.51, 44.11], [-12.52, 0.72, 44.1], [-5.34, 0.81, 44.04], [-14.24, 3.34, 42.33], [-7.03, 3.24, 42.27], [-5.32, 1.97, 42.25], [-12.46, 2.0, 42.25], [-1.77, 1.98, 42.25], [-8.89, 1.99, 42.25], [-3.61, 3.24, 42.24], [-10.69, 3.33, 42.18], [-5.34, 0.82, 40.46], [-12.38, 0.72, 40.41], [-10.67, 4.49, 40.39], [-3.56, 4.52, 40.39], [-7.11, 4.5, 40.39], [-14.24, 4.51, 40.38], [-8.96, 0.72, 40.37], [-1.79, 0.81, 40.31], [-10.68, 3.34, 38.6], [-3.48, 3.24, 38.55], [-1.77, 1.97, 38.53], [-8.91, 2.0, 38.53], [-12.46, 1.98, 38.53], [-5.34, 1.99, 38.52], [-0.06, 3.24, 38.51], [-7.13, 3.33, 38.45], [-1.78, 0.82, 36.74], [-8.83, 0.72, 36.69], [-7.12, 4.49, 36.67], [-0.01, 4.52, 36.67], [-3.56, 4.5, 36.67], [-10.69, 4.51, 36.66], [-5.41, 0.72, 36.65], [-12.48, 0.81, 36.59], [-7.13, 3.34, 34.88], [-14.18, 3.24, 34.83], [-12.47, 1.97, 34.81], [-5.36, 2.0, 34.81], [-8.91, 1.98, 34.81], [-1.79, 1.99, 34.8], [-10.76, 3.24, 34.79], [-3.58, 3.33, 34.73], [-12.48, 0.82, 33.02], [-5.28, 0.72, 32.96], [-3.57, 4.49, 32.95], [-10.71, 4.52, 32.95], [-0.01, 4.5, 32.95], [-7.13, 4.51, 32.94], [-1.86, 0.72, 32.93], [-8.93, 0.81, 32.87], [-3.57, 3.32, 31.18], [-10.62, 3.24, 31.13], [-8.91, 2.0, 31.13], [-1.81, 1.98, 31.06], [-5.35, 1.97, 31.04], [-12.5, 2.02, 31.1], [-7.19, 3.24, 31.09], [-0.04, 3.34, 31.03], [-8.88, 0.83, 29.35], [-1.73, 0.71, 29.23], [-0.0, 4.51, 29.28], [-7.13, 4.47, 29.21], [-10.7, 4.6, 29.32], [-3.58, 4.47, 29.22], [-12.57, 0.77, 29.26], [-5.37, 0.8, 29.06], [-0.02, 3.39, 27.43], [-7.05, 3.25, 27.38], [-5.36, 1.81, 27.21], [-12.52, 2.06, 27.4], [-1.82, 2.08, 27.38], [-8.88, 2.03, 27.43], [-3.66, 3.3, 27.35], [-10.7, 3.38, 27.45]], "relaxed_positions_A": [[-7.12, 5.03, 7.46], [-8.91, 1.21, 7.21], [-8.91, 3.82, 7.21], [-8.9, 2.52, 8.86], [-7.12, 3.76, 9.03], [-10.69, 1.26, 9.03], [-10.69, 0.0, 10.88], [-8.91, 1.26, 10.81], [-8.91, 3.78, 10.81], [-8.91, 2.52, 12.6], [-10.69, 3.78, 12.6], [-7.12, 1.26, 12.6], [-10.69, 0.0, 14.38], [-8.91, 1.26, 14.38], [-8.91, 3.78, 14.38], [-8.91, 2.52, 16.16], [-10.69, 3.78, 16.16], [-10.69, 1.26, 16.16], [-10.69, 0.0, 17.94], [-8.91, 1.26, 17.94], [-8.91, 3.78, 17.94], [-8.91, 2.52, 19.72], [-10.69, 3.78, 19.72], [-10.69, 1.26, 19.72], [-10.67, 5.05, 21.5], [-8.97, 1.33, 21.52], [-8.94, 3.88, 21.48], [-8.85, 2.62, 23.23], [-10.69, 3.74, 23.2], [-10.74, 1.24, 23.55], [-10.65, 4.84, 25.06], [-9.11, 1.09, 25.98], [-8.8, 3.92, 24.82], [-3.56, 5.03, 7.46], [-5.34, 1.21, 7.21], [-5.34, 3.82, 7.21], [-5.34, 2.52, 8.86], [-3.56, 3.76, 9.03], [-7.12, 1.26, 9.03], [-7.13, 0.0, 10.88], [-5.34, 1.26, 10.81], [-5.34, 3.78, 10.81], [-5.34, 2.52, 12.6], [-7.12, 3.78, 12.6], [-3.56, 1.26, 12.6], [-7.12, 0.0, 14.38], [-5.34, 1.26, 14.38], [-5.34, 3.78, 14.38], [-5.34, 2.52, 16.16], [-7.12, 3.78, 16.16], [-7.12, 1.26, 16.16], [-7.12, 0.0, 17.94], [-5.34, 1.26, 17.94], [-5.34, 3.78, 17.94], [-5.34, 2.52, 19.72], [-7.12, 3.78, 19.72], [-7.12, 1.26, 19.72], [-7.09, 5.02, 21.55], [-5.36, 1.4, 21.65], [-5.3, 4.0, 21.32], [-5.37, 2.44, 23.5], [-7.05, 3.43, 22.89], [-7.35, 1.05, 23.58], [-7.06, 5.13, 25.45], [-5.22, 1.33, 25.19], [-5.54, 3.96, 24.87], [-14.25, 5.03, 7.46], [-1.78, 1.21, 7.21], [-1.78, 3.82, 7.21], [-1.78, 2.52, 8.86], [-14.25, 3.76, 9.03], [-3.56, 1.26, 9.03], [-3.56, 0.0, 10.88], [-1.78, 1.26, 10.81], [-1.78, 3.78, 10.81], [-1.78, 2.52, 12.6], [-3.56, 3.78, 12.6], [0.0, 1.26, 12.6], [-3.56, 0.0, 14.38], [-1.78, 1.26, 14.38], [-1.78, 3.78, 14.38], [-1.78, 2.52, 16.16], [-3.56, 3.78, 16.16], [-3.56, 1.26, 16.16], [-3.56, 0.0, 17.94], [-1.78, 1.26, 17.94], [-1.78, 3.78, 17.94], [-1.78, 2.52, 19.72], [-3.56, 3.78, 19.72], [-3.56, 1.26, 19.72], [-3.61, 5.05, 21.54], [-1.66, 1.32, 21.5], [-1.83, 3.82, 21.53], [-1.8, 2.58, 23.24], [-3.68, 3.63, 23.26], [-3.32, 1.11, 23.41], [-3.66, 4.87, 25.12], [-1.93, 1.0, 25.94], [-1.79, 3.84, 24.83], [-10.69, 5.03, 7.46], [-12.47, 1.21, 7.21], [-12.47, 3.82, 7.21], [-12.47, 2.52, 8.86], [-10.69, 3.76, 9.03], [-14.25, 1.26, 9.03], [-0.0, 0.0, 10.88], [-12.47, 1.26, 10.81], [-12.47, 3.78, 10.81], [-12.47, 2.52, 12.6], [0.0, 3.78, 12.6], [-10.69, 1.26, 12.6], [0.0, 0.0, 14.38], [-12.47, 1.26, 14.38], [-12.47, 3.78, 14.38], [-12.47, 2.52, 16.16], [0.0, 3.78, 16.16], [0.0, 1.26, 16.16], [0.0, 0.0, 17.94], [-12.47, 1.26, 17.94], [-12.47, 3.78, 17.94], [-12.47, 2.52, 19.72], [0.0, 3.78, 19.72], [0.0, 1.26, 19.72], [-0.02, 5.03, 21.47], [-12.51, 1.24, 21.57], [-12.45, 3.75, 21.47], [-12.48, 2.6, 23.24], [-14.22, 3.81, 23.18], [-14.26, 1.33, 23.68], [-0.02, 4.8, 25.12], [-12.4, 0.98, 25.95], [-12.47, 3.79, 24.9], [-7.15, 3.38, 49.66], [-0.1, 3.33, 49.78], [-12.48, 2.53, 49.07], [-5.19, 2.55, 48.99], [-8.89, 1.87, 49.59], [-2.01, 2.55, 49.0], [-10.61, 3.32, 49.79], [-3.61, 3.15, 50.33], [-12.47, 0.81, 47.83], [-5.24, 0.63, 47.78], [-3.62, 4.09, 48.01], [-10.72, 4.42, 47.88], [-14.24, 4.43, 47.89], [-7.2, 4.53, 47.77], [-1.96, 0.6, 47.79], [-8.98, 0.82, 47.57], [-3.58, 3.23, 45.97], [-10.68, 3.22, 45.93], [-8.94, 1.99, 45.81], [-1.82, 1.87, 45.94], [-5.36, 1.87, 45.9], [-12.52, 1.96, 45.9], [-7.19, 3.19, 45.91], [-0.08, 3.28, 45.87], [-8.95, 0.75, 44.12], [-1.74, 0.64, 44.06], [-14.28, 4.42, 44.05], [-7.17, 4.45, 44.05], [-10.72, 4.43, 44.05], [-3.6, 4.44, 44.04], [-12.57, 0.65, 44.03], [-5.4, 0.73, 43.97], [-14.29, 3.27, 42.26], [-7.09, 3.16, 42.2], [-5.38, 1.9, 42.19], [-12.52, 1.93, 42.19], [-1.82, 1.91, 42.19], [-8.95, 1.92, 42.18], [-3.67, 3.16, 42.17], [-10.74, 3.25, 42.11], [-5.39, 0.75, 40.4], [-12.44, 0.64, 40.34], [-10.73, 4.42, 40.33], [-3.62, 4.45, 40.33], [-7.17, 4.43, 40.33], [-14.3, 4.44, 40.32], [-9.02, 0.65, 40.31], [-1.84, 0.73, 40.25], [-10.74, 3.27, 38.54], [-3.54, 3.16, 38.48], [-1.83, 1.9, 38.47], [-8.97, 1.93, 38.46], [-12.52, 1.91, 38.47], [-5.4, 1.92, 38.46], [-0.12, 3.16, 38.45], [-7.19, 3.25, 38.39], [-1.84, 0.75, 36.68], [-8.89, 0.64, 36.62], [-7.18, 4.42, 36.61], [-0.07, 4.45, 36.6], [-3.62, 4.43, 36.6], [-10.75, 4.44, 36.6], [-5.47, 0.65, 36.59], [-12.54, 0.73, 36.53], [-7.19, 3.27, 34.82], [-14.23, 3.16, 34.76], [-12.53, 1.9, 34.74], [-5.42, 1.93, 34.74], [-8.97, 1.91, 34.74], [-1.84, 1.92, 34.74], [-10.82, 3.16, 34.73], [-3.64, 3.25, 34.67], [-12.54, 0.75, 32.95], [-5.33, 0.64, 32.9], [-3.62, 4.42, 32.88], [-10.77, 4.45, 32.88], [-0.07, 4.43, 32.88], [-7.19, 4.44, 32.87], [-1.92, 0.65, 32.86], [-8.99, 0.73, 32.8], [-3.62, 3.24, 31.11], [-10.69, 3.16, 31.05], [-8.98, 1.91, 31.04], [-1.86, 1.89, 30.99], [-5.41, 1.9, 31.0], [-12.57, 1.95, 31.03], [-7.26, 3.16, 31.03], [-0.11, 3.27, 30.94], [-8.95, 0.73, 29.27], [-1.8, 0.62, 29.13], [-0.06, 4.43, 29.15], [-7.19, 4.37, 29.16], [-10.79, 4.53, 29.27], [-3.64, 4.38, 29.14], [-12.64, 0.71, 29.15], [-5.44, 0.69, 29.01], [-0.1, 3.26, 27.32], [-7.14, 3.15, 27.31], [-5.5, 1.67, 27.12], [-12.58, 1.96, 27.28], [-1.91, 1.97, 27.3], [-9.0, 1.98, 27.39], [-3.76, 3.21, 27.25], [-10.79, 3.33, 27.37]], "largest_force_eV_per_A": 0.075}, "notes_on_the_results": {"warnings": ["Alone, the slab of NiSi₃P₄ carries a field, by which its bare levels were moved 0.22 eV.", "Alone, the slab of NiSi₃P₄ has states deep in its gap, as a face that isn't fully reconstructed does. Its bare levels, the dipole and the work may therefore be far from a real surface's, and so may the line-up where the crystals hardly bond.", "The joined cell has next to no gap in r²SCAN, so the offsets depend on how the states there are filled."]}, "run_times": ["structure search with the learned potential PET-MAD and D3 (236 atoms): 693 s on 16 vCPUs (AMD EPYC).", "r²SCAN+rVV10 potentials and edges of a bulk crystal in our DFT code, 2 runs (3 to 8 atoms): 7 s each on 16 vCPUs (Intel Xeon).", "HSE06 band edges of a bulk crystal in our DFT code, 2 runs (3 to 8 atoms): 8 s each on 16 vCPUs (AMD EPYC, Intel Xeon).", "r²SCAN+rVV10 relaxation of a slab in our DFT code, 3 runs (104 to 236 atoms): 317 to 3,936 s each on 16 vCPUs (Intel Xeon).", "r²SCAN+rVV10 single point of a slab in our DFT code, 3 runs (104 to 236 atoms): 70 to 348 s each on 16 vCPUs (Intel Xeon)."]}